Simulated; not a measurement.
{"series": "Wet etching by NH₂O⁻, with 3 further water molecules: Ge–H, with SiH₃ or GeH₃ on the centre", "what_changes": "the number of GeH₃ groups on the centre", "about": "These values are gathered from the members' own records, and the series may have further members that aren't given here. A pair of members is compared in the methods that have both. The methods disagree on it if two put it in opposite orders, each by more than any stated margin, and it's otherwise too close to tell if one is within that margin. Signs are counted likewise. A percentage is null where the mean size is within the margin. Agreement between methods doesn't show that they're right.", "quantities": [{"quantity": "the free-energy barrier at 25 °C, in kJ/mol, as the largest rise from the separate reactants, their complex or an intermediate", "methods_and_checks": ["Each cluster is a free molecule, whose name gives the bond that breaks after a dash, or as atoms 1 and 2 of its SMILES, and one step's rate isn't a film's etch rate. The functionals' values are def2-TZVPD single points by PySCF 2.15.1, in SMD water unless another continuum is named, on B3LYP-D4's structures, which a learned potential proposed, and with B3LYP-D4's vibrations. Any CCSD(T) is Psi4 1.11's DLPNO, with MP2's correction to the basis limit and ωB97M-V's solvation. The separate reactants are the cluster alone, and the etchant with its waters, each at 1 mol/L but for water, which is pure. Every method's barrier is along the path whose top is the lowest found by ωB97M-V, though it may start from a minimum beside that path, and every method's highest free energy is on that same path, which needn't be the lowest by the other methods. These calculations missed their check against measurements. ωB97M-V's barriers are 13 kJ/mol (17%) off on average for molecules in water, and order 49 of 53 clearly different pairs rightly, but its differences are about as far off as the measured ones are large. Against films' etch rates it's 27 kJ/mol (30%) off for Si, Ge and their compounds, and 44 (54%) too low for metals' oxides. It orders only 24 of 35 clear pairs of films rightly, and wrongly makes nitride faster than silica in dilute HF, and Ge slower than Si in H₂O₂."], "members": [{"member": "Ge(SiH₃)₃–H", "note": "Associative.", "ωB97M-V": 134.0, "PBE0-D3(BJ)": 132.5, "r²SCAN-D4": 122.1, "LC-ωPBE-D3(BJ)": 139.8, "ωB97M-V in C-PCM": 135.7}, {"member": "Ge(GeH₃)₃–H", "note": "Direct. Its record lists a doubt.", "ωB97M-V": 130.9, "PBE0-D3(BJ)": 127.8, "r²SCAN-D4": 118.3, "LC-ωPBE-D3(BJ)": 134.6, "ωB97M-V in C-PCM": 134.5}], "agreement": {"margin": 4.0, "all methods": {"on_each_member's_sign": {"agree": 2, "disagree": 0}, "on_each_pair's_order": {"agree": 0, "disagree": 0, "too_close_to_tell": 1}}, "PBE0-D3(BJ) against ωB97M-V": {"on_each_member's_sign": {"agree": 2, "disagree": 0}, "on_each_pair's_order": {"agree": 0, "disagree": 0, "too_close_to_tell": 1}, "mean_difference": -2.3, "mean_absolute_difference_as_percent_of_the_mean_size": 1.7, "mean_absolute_difference_in_changes_between_members_as_percent_of_their_mean_size": null}, "r²SCAN-D4 against ωB97M-V": {"on_each_member's_sign": {"agree": 2, "disagree": 0}, "on_each_pair's_order": {"agree": 0, "disagree": 0, "too_close_to_tell": 1}, "mean_difference": -12.3, "mean_absolute_difference_as_percent_of_the_mean_size": 9.2, "mean_absolute_difference_in_changes_between_members_as_percent_of_their_mean_size": null}, "LC-ωPBE-D3(BJ) against ωB97M-V": {"on_each_member's_sign": {"agree": 2, "disagree": 0}, "on_each_pair's_order": {"agree": 0, "disagree": 0, "too_close_to_tell": 1}, "mean_difference": 4.75, "mean_absolute_difference_as_percent_of_the_mean_size": 3.6, "mean_absolute_difference_in_changes_between_members_as_percent_of_their_mean_size": null}, "ωB97M-V in C-PCM against ωB97M-V": {"on_each_member's_sign": {"agree": 2, "disagree": 0}, "on_each_pair's_order": {"agree": 0, "disagree": 0, "too_close_to_tell": 1}, "mean_difference": 2.65, "mean_absolute_difference_as_percent_of_the_mean_size": 2.0, "mean_absolute_difference_in_changes_between_members_as_percent_of_their_mean_size": null}}}, {"quantity": "the path's highest free energy above the separate reactants at 25 °C, in kJ/mol", "methods_and_checks": ["Each cluster is a free molecule, whose name gives the bond that breaks after a dash, or as atoms 1 and 2 of its SMILES, and one step's rate isn't a film's etch rate. The functionals' values are def2-TZVPD single points by PySCF 2.15.1, in SMD water unless another continuum is named, on B3LYP-D4's structures, which a learned potential proposed, and with B3LYP-D4's vibrations. Any CCSD(T) is Psi4 1.11's DLPNO, with MP2's correction to the basis limit and ωB97M-V's solvation. The separate reactants are the cluster alone, and the etchant with its waters, each at 1 mol/L but for water, which is pure. Every method's barrier is along the path whose top is the lowest found by ωB97M-V, though it may start from a minimum beside that path, and every method's highest free energy is on that same path, which needn't be the lowest by the other methods. These calculations missed their check against measurements. ωB97M-V's barriers are 13 kJ/mol (17%) off on average for molecules in water, and order 49 of 53 clearly different pairs rightly, but its differences are about as far off as the measured ones are large. Against films' etch rates it's 27 kJ/mol (30%) off for Si, Ge and their compounds, and 44 (54%) too low for metals' oxides. It orders only 24 of 35 clear pairs of films rightly, and wrongly makes nitride faster than silica in dilute HF, and Ge slower than Si in H₂O₂."], "members": [{"member": "Ge(SiH₃)₃–H", "ωB97M-V": 134.0, "PBE0-D3(BJ)": 132.5, "r²SCAN-D4": 122.1, "LC-ωPBE-D3(BJ)": 139.8, "ωB97M-V in C-PCM": 135.7}, {"member": "Ge(GeH₃)₃–H", "ωB97M-V": 130.9, "PBE0-D3(BJ)": 127.8, "r²SCAN-D4": 118.3, "LC-ωPBE-D3(BJ)": 134.6, "ωB97M-V in C-PCM": 134.5}], "agreement": {"margin": 4.0, "all methods": {"on_each_member's_sign": {"agree": 2, "disagree": 0}, "on_each_pair's_order": {"agree": 0, "disagree": 0, "too_close_to_tell": 1}}, "PBE0-D3(BJ) against ωB97M-V": {"on_each_member's_sign": {"agree": 2, "disagree": 0}, "on_each_pair's_order": {"agree": 0, "disagree": 0, "too_close_to_tell": 1}, "mean_difference": -2.3, "mean_absolute_difference_as_percent_of_the_mean_size": 1.7, "mean_absolute_difference_in_changes_between_members_as_percent_of_their_mean_size": null}, "r²SCAN-D4 against ωB97M-V": {"on_each_member's_sign": {"agree": 2, "disagree": 0}, "on_each_pair's_order": {"agree": 0, "disagree": 0, "too_close_to_tell": 1}, "mean_difference": -12.3, "mean_absolute_difference_as_percent_of_the_mean_size": 9.2, "mean_absolute_difference_in_changes_between_members_as_percent_of_their_mean_size": null}, "LC-ωPBE-D3(BJ) against ωB97M-V": {"on_each_member's_sign": {"agree": 2, "disagree": 0}, "on_each_pair's_order": {"agree": 0, "disagree": 0, "too_close_to_tell": 1}, "mean_difference": 4.75, "mean_absolute_difference_as_percent_of_the_mean_size": 3.6, "mean_absolute_difference_in_changes_between_members_as_percent_of_their_mean_size": null}, "ωB97M-V in C-PCM against ωB97M-V": {"on_each_member's_sign": {"agree": 2, "disagree": 0}, "on_each_pair's_order": {"agree": 0, "disagree": 0, "too_close_to_tell": 1}, "mean_difference": 2.65, "mean_absolute_difference_as_percent_of_the_mean_size": 2.0, "mean_absolute_difference_in_changes_between_members_as_percent_of_their_mean_size": null}}}]}